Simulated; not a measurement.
{"formula": "TiTaIn2", "space_group": "P4/mmm", "property": "magnetic ground state among collinear orders", "method": {"name": "r²SCAN", "program": "dft", "known_error": "On metals with no moment on V to Ni or in an f shell in our tests, it told rightly whether a magnet has a net moment or is an antiferromagnet in 4 of 7, gave moments to 7 of 18 that have no magnetic order, and made weak magnets' moments several times too large. Its competing phases and elements may have used any of our builds. Put on one zero, their energies agreed within 0.13 meV per atom in nine of ten, but about one magnetic run in fifty ended in another state."}, "notes": ["The moments are spins alone, and a site's is that within a sphere whose radius is about 0.4 of its atom's shortest bond.", "The values with spin–orbit coupling rest on a further run, with no atom moved and the spins started along c. All the others leave it out."], "caution": "Some of these results are doubtful; see the notes after them.", "values": {"magnetic_order": "antiferromagnetic", "kind_of_order_is_decided_in_this_method": true, "net_moment_μB_per_formula_unit": 0.0, "site_moments_μB": {"Ti": [0.75, -0.75], "Ta": [0.17, -0.17]}, "with_spin_orbit": {"sizes_of_spin_moments_μB": {"Ti": 0.78, "Ta": 0.17}}, "without_it_on_the_same_k_points": {"sizes_of_spin_moments_μB": {"Ti": 0.78, "Ta": 0.18}}, "list_of_orders": [{"order": "the ground state's order (spins opposed in all of the Ti–Ti pairs at 2.94 Å and none at 8.83 Å)", "energy_meV_per_magnetic_atom": -16.8}, {"order": "spins opposed in all of the Ti–Ti pairs at 2.94 Å and all at 8.83 Å", "energy_meV_per_magnetic_atom": -14.7}, {"order": "no moments", "energy_meV_per_magnetic_atom": 0}]}, "structure": {"cell": {"a": 2.949, "c": 8.836}, "sites": [["Ti", "1a", 0, 0, 0], ["Ta", "1b", 0, 0, 0.5], ["In", "2h", 0.5, 0.5, 0.2476]], "relaxed_in": "r²SCAN", "starting_structure": "a guess, made by putting other elements into a known structure and scaling its cell"}, "ground_state": {"method": "r²SCAN", "program": "dft", "energy_above_hull_meV_per_atom": 126}, "notes_on_the_results": {"notes": ["By their coarse meshes of k-points, the list's energies can be several meV off.", "Spins are opposed in all of the Ti–Ti pairs at 2.95 Å and in none at 4.17 Å. The spins form alternating (110) layers, 2.1 Å apart. Only some starts reach its moments, and DFT often gives such a metal moments that the real one lacks, so this one's may not be real.", "This is the lowest state found from nine collinear starts. The list's distances and energies, per Ti, are from rougher runs with fewer k-points, on the structure relaxed from parallel spins. With the two compared states relaxed and with the full k-points, this state lies 21 meV per Ti below the state without moments."]}}